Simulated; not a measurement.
{"series": "Core-level shifts of the host's atoms around an interstitial guest next to an interstitial H in monoclinic ZrO₂", "what_changes": "the guest and the charge, and with them at times the shape or the kind of site", "about": "These values are gathered from the members' own records, and the series may have further members that aren't given here. A pair of members is compared in the methods that have both. The methods disagree on it if two put it in opposite orders, each by more than any stated margin, and it's otherwise too close to tell if one is within that margin. Signs are counted likewise. A percentage is null where the mean size is within the margin. Agreement between methods doesn't show that they're right.", "quantities": [{"quantity": "the Zr 3d shift of the defect's own Zr, or else of the one whose bonds it changes most, or if our count of bonds finds none, of the one within 5.5 Å that has the largest initial-state shift, against its own site in the perfect crystal (or, if it's on none, the mean of the sites), in eV", "methods_and_checks": ["Each is a ΔSCF shift in VASP, with a whole core hole, on r²SCAN's structure in a cell of 144 sites, and is positive for a higher binding energy. A small v is a vacancy. This method missed its lab check: r²SCAN's shifts of hosts' atoms were a mean 56% off those measured for the same bonds at surfaces, at interfaces and in films, mostly too large at charged defects and too small at neutral ones, and its shifts of guests were 89% off. That of Si–H in silicon had the wrong sign, and no metal's line was checked."], "members": [{"member": "F_i–H_i(0)", "note": "The Zr is on or near a site of its own, 2.4 Å from the nearest part of the defect, and has 7 O at 2.06 to 2.37 Å and 1 F at 2.35 Å. A list of an atom's neighbours stops at twelve or fourteen, and may skip mere contacts, so more atoms can lie within its range of lengths.", "r²SCAN": 0.29, "HSE06": 0.32, "PBEsol": 0.26}, {"member": "H_i–H_i(0)", "note": "The Zr is on or near a site of its own, 2.1 Å from the nearest part of the defect, and has 2 H at 2.06 to 2.11 Å and 7 O at 2.09 to 2.27 Å.", "r²SCAN": -0.01, "HSE06": -0.02, "PBEsol": -0.03}], "agreement": {"margin": 0.1, "all methods": {"on_each_member's_sign": {"agree": 1, "disagree": 0, "too_close_to_tell": 1}, "on_each_pair's_order": {"agree": 1, "disagree": 0}}, "HSE06 against r²SCAN": {"on_each_member's_sign": {"agree": 1, "disagree": 0, "too_close_to_tell": 1}, "on_each_pair's_order": {"agree": 1, "disagree": 0}, "mean_difference": 0.01, "mean_absolute_difference_as_percent_of_the_mean_size": 13.3, "mean_absolute_difference_in_changes_between_members_as_percent_of_their_mean_size": 13.3}, "PBEsol against r²SCAN": {"on_each_member's_sign": {"agree": 1, "disagree": 0, "too_close_to_tell": 1}, "on_each_pair's_order": {"agree": 1, "disagree": 0}, "mean_difference": -0.025, "mean_absolute_difference_as_percent_of_the_mean_size": 16.7, "mean_absolute_difference_in_changes_between_members_as_percent_of_their_mean_size": 3.3}}}, {"quantity": "the O 1s shift of any O that is bonded to H, or else of the defect's own O, or else of the one whose bonds it changes most, or if our count of bonds finds none, of the one within 5.5 Å that has the largest initial-state shift, against its own site in the perfect crystal (or, if it's on none, the mean of the sites), in eV", "methods_and_checks": ["Each is a ΔSCF shift in VASP, with a whole core hole, on r²SCAN's structure in a cell of 144 sites, and is positive for a higher binding energy. A small v is a vacancy. This method missed its lab check: r²SCAN's shifts of hosts' atoms were a mean 56% off those measured for the same bonds at surfaces, at interfaces and in films, mostly too large at charged defects and too small at neutral ones, and its shifts of guests were 89% off. That of Si–H in silicon had the wrong sign, and no metal's line was checked."], "members": [{"member": "F_i–H_i(0)", "note": "The O is on or near a site of its own, 1.0 Å from the nearest part of the defect, and has 1 H at 0.97 Å, 3 Zr at 2.21 to 2.37 Å, 1 F at 2.27 Å and 2 O at 2.51 to 2.69 Å. A list of an atom's neighbours stops at twelve or fourteen, and may skip mere contacts, so more atoms can lie within its range of lengths.", "r²SCAN": 1.87, "HSE06": 1.91, "PBEsol": 1.71}, {"member": "H_i–H_i(0)", "note": "The O is on or near a site of its own, 1.9 Å from the nearest part of the defect, and has 3 Zr at 2.04 to 2.19 Å. It was chosen for its initial-state shift.", "r²SCAN": -0.13, "HSE06": -0.13, "PBEsol": -0.12}], "agreement": {"margin": 0.1, "all methods": {"on_each_member's_sign": {"agree": 2, "disagree": 0}, "on_each_pair's_order": {"agree": 1, "disagree": 0}}, "HSE06 against r²SCAN": {"on_each_member's_sign": {"agree": 2, "disagree": 0}, "on_each_pair's_order": {"agree": 1, "disagree": 0}, "mean_difference": 0.02, "mean_absolute_difference_as_percent_of_the_mean_size": 2.0, "mean_absolute_difference_in_changes_between_members_as_percent_of_their_mean_size": 2.0}, "PBEsol against r²SCAN": {"on_each_member's_sign": {"agree": 2, "disagree": 0}, "on_each_pair's_order": {"agree": 1, "disagree": 0}, "mean_difference": -0.075, "mean_absolute_difference_as_percent_of_the_mean_size": 8.5, "mean_absolute_difference_in_changes_between_members_as_percent_of_their_mean_size": 8.5}}}]}